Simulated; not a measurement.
{"title": "Diffusion of Si through Ti₂N, as an interstitial", "series": ["Guests in Ti₂N, between the sites", "Si in conducting nitrides, between the sites"], "method": "Plane-wave PAW DFT in our DFT code, in a neutral periodic cell of the ideal crystal, of fixed size, at 0 K, with no zero-point energy or spin–orbit coupling. The learned potential PET-MAD-S 1.6 proposed starting structures, and gives none of the values. r²SCAN relaxed them with quicker settings: a 2×2×2 k-mesh, a smearing of 0.2 eV, coarser grids, larger cores for a host's late metals, and plane waves that fade out around 390 eV. r²SCAN's energies are single points at those structures, on a 6×6×6 mesh (interpolated from a coarser one) with that cutoff at 510 eV and a search for lower electronic and magnetic states, and are extrapolated from a smearing of 0.1 eV to none. PBEsol, RPBE and optB86b-vdW gave single points on the coarse mesh, with spin only where r²SCAN has moments and with those structures stretched to each one's own lattice, and take r²SCAN's correction for the mesh. HSE06 did likewise at r²SCAN's lattice, for r²SCAN's lowest form and highest saddle alone, though a hybrid on so coarse a mesh is unreliable in a conductor.", "search": "The potential found 14 forms and tried 48 paths between them. r²SCAN then made 21 relaxations, screened the saddles that could matter by single points, and made 12 climbing-image elastic bands, from bent starts. No saddle's vibrations were calculated. The search lets the guest push out a host atom that stays near, but adds no other defect to the ideal crystal. This is diffusion through the perfect lattice, while in a real film grain boundaries are often much faster.", "definitions": "The migration barrier is the highest saddle of the lowest path found on which the guest can travel without end, over the defect's lowest form. The highest saddle over the guest's own element is the solution energy plus the barrier. The guest comes from diamond-cubic Si. A relaxation volume is by how much the defect would swell the crystal at a fixed shape (which the bulk modulus also assumes), and directions are on the conventional cell's three axes.", "known_errors": "Interstitials' barriers in compounds haven't been checked against measurements. In tests, a final mesh 1.6 times as dense moved 9 barriers by 0.01 eV on average (0.4% of their size, and 0.03 eV at most), and 21 vacancies' formation energies by 0.03 eV on average (1.4% of their size, and 0.13 eV at most). Cells of twice the size moved 14 barriers by 0.09 eV on average (3.0% of their size, and 0.39 eV at most), and 12 vacancies' formation energies by 0.07 eV on average (2.3% of their size, and 0.29 eV at most). VASP in our DFT code's place moved 7 barriers by 0.01 eV on average (0.3% of their size, and 0.02 eV at most), and 4 vacancies' formation energies by 0.01 eV on average (0.3% of their size, and 0.02 eV at most). The search can miss a lower path or form. Of 53 routes that a test searched again, twice as hard and with other potentials, 4 ended with a saddle or a resting form over 0.1 eV lower, and 2 with one that much higher, by up to 23% of the barrier. ", "doubts": ["Some of these results are doubtful; see the notes after them."], "host": {"name": "Ti₂N", "structure": "anti-rutile", "space_group": "P4_2/mnm (136)", "r²SCAN lattice constants, Å": [4.935, 4.935, 3.023], "r²SCAN bulk modulus, GPa": 217, "supercell": "96 sites, at least 11.57 Å from their images", "formation energy, eV per atom": {"r²SCAN": -1.47, "PBEsol": -1.47, "RPBE": -1.18, "optB86b-vdW": -1.45}, "r²SCAN chemical potentials, in eV from the pure elements'": {"Ti-rich": {"Ti": 0.0, "N": -4.4}, "N-rich": {"Ti": -2.2, "N": 0.0}}}, "values": {"migration barrier, eV": {"r²SCAN": 0.36, "PBEsol": 0.17, "RPBE": 0.26, "optB86b-vdW": 0.18, "HSE06": 0.56}, "solution energy, eV": {"r²SCAN": 3.05, "PBEsol": 2.94, "RPBE": 2.92, "optB86b-vdW": 2.92}, "highest saddle over the guest's own element, eV": {"r²SCAN": 3.41, "PBEsol": 3.11, "RPBE": 3.18, "optB86b-vdW": 3.1}, "directions": "That barrier is for travel along [0 0 1] or any equivalent.", "migration barrier in all three dimensions, eV": {"r²SCAN": 2.4, "PBEsol": 2.46, "RPBE": 2.16, "optB86b-vdW": 2.43}, "with the guest never resting on a host atom's site": {"lowest such form over the lowest of all, eV": {"r²SCAN": 0.18, "PBEsol": 0.0, "RPBE": 0.08, "optB86b-vdW": 0.0}, "migration barrier from that form, eV": {"r²SCAN": 0.18, "PBEsol": 0.17, "RPBE": 0.17, "optB86b-vdW": 0.18}}, "agreement": "r²SCAN, PBEsol, RPBE and optB86b-vdW put the migration barrier from 0.17 to 0.36 eV, a spread of 53% of r²SCAN's value."}, "rates": {"about": "Each is log₁₀ of a rate in s⁻¹, as ν exp(−E/kT) with that functional's energy. ν is 3.5 THz, the frequency in a sine-shaped well of the limiting hop's r²SCAN height, length and mass. That leaves out the entropy and the number of equivalent hops, which can add two or more decades, and an error of 0.1 eV is 0.75 decades at 400 °C. Where the barrier is under a few kT, this law doesn't hold.", "one interstitial's passages over the highest saddle": {"100 °C": {"r²SCAN": 7.7, "PBEsol": 10.2, "RPBE": 9.1, "optB86b-vdW": 10.2}, "400 °C": {"r²SCAN": 9.9, "PBEsol": 11.2, "RPBE": 10.6, "optB86b-vdW": 11.2}, "800 °C": {"r²SCAN": 10.9, "PBEsol": 11.7, "RPBE": 11.3, "optB86b-vdW": 11.7}}}, "the lowest form, in r²SCAN": {"form": "The guest is on a site of N, 0.12 Å from its centre. An atom of N (3.1 Å from the guest) lies off the sites, 1.95 Å from an atom of Ti.", "guest's nearest atoms' distances, Å": {"Ti": [2.27, 2.27, 2.29, 2.3, 2.33, 2.34]}, "guest's moment, μB": 0.0, "relaxation volume, Å³": 19.1, "atoms around the guest (x y z from it, Å)": "Ti 0.94 1.07 -1.76; Ti 1.54 -1.67 0.02; Ti 0.92 1.08 1.80; Ti -1.84 1.38 0.11; Ti -1.03 -1.21 1.71; Ti -1.11 -1.16 -1.70; N -2.61 -0.06 1.59; N -0.11 -0.06 -3.10; N -0.11 -0.07 3.14"}, "the highest saddle, in r²SCAN": {"on a hop in which": "the guest moves 1.51 Å", "guest's nearest atoms' distances, Å": {"Ti": [2.21, 2.21, 2.39, 2.39, 2.39, 2.39], "N": [2.6, 2.6]}, "guest's moment, μB": 0.0, "relaxation volume, Å³": 13.1, "atoms around the guest (x y z from it, Å)": "Ti -1.25 1.82 0.00; Ti 1.25 -1.82 0.00; Ti -1.52 -1.08 1.51; Ti 1.52 1.08 1.51; Ti 1.52 1.08 -1.51; Ti -1.52 -1.07 -1.51; N 2.60 -0.03 0.00; N -2.60 0.03 0.00; N 0.02 -2.56 1.52; N -0.02 2.56 1.52; N 0.02 -2.56 -1.52; N -0.02 2.56 -1.52; Ti 1.01 -1.49 3.00; Ti -1.01 1.49 3.00; Ti 1.01 -1.49 -3.00"}, "path": {"about": "Energies here are r²SCAN's with the quicker settings, over form A, which is the lowest with the final ones. These hops can be repeated without end, and each round advances the guest by 1.51 Å along [0 0 1] on average.", "forms": {"A": {"energy, eV": 0.0, "form": "The guest is on a site of N, 0.12 Å from its centre. An atom of N (3.1 Å from the guest) lies off the sites, 1.95 Å from an atom of Ti."}, "B": {"energy, eV": 0.2, "form": "The guest lies off the sites, 1.93 Å from the nearest."}}, "hops": [{"from": "B", "to": "B", "in which": "the guest moves 1.51 Å", "top, eV": 0.36}]}, "notes_on_the_results": {"doubts": ["With the quicker settings r²SCAN also found a structure 0.14 eV under the lowest interstitial, in which the defect has come apart or disordered the host. It isn't counted."]}, "run_times": ["r²SCAN relaxation of the perfect supercell, in our DFT code (96 atoms): 59 s on 16 vCPUs (AMD EPYC).", "r²SCAN single points at the full cutoff, on the fine mesh with a search for lower electronic states, and on the coarse mesh, in our DFT code, 6 runs (96 to 97 atoms): 680 to 2,151 s each on 16 vCPUs (AMD EPYC, Intel Xeon).", "single points in PBEsol, RPBE, optB86b-vdW, in our DFT code, 2 runs (96 to 97 atoms): 85 to 773 s each on 8 vCPUs (AMD EPYC).", "relaxations of a reference crystal or molecule in each functional, in our DFT code, 8 runs (2 to 8 atoms): 6 to 43 s each on 8 vCPUs (AMD EPYC).", "a search for forms and paths with the learned potential PET-MAD-S 1.6, which only proposes structures (97 atoms): 777 s on 8 vCPUs (AMD EPYC).", "a stretch of the search for the lowest path, which is many r²SCAN relaxations and elastic bands, in our DFT code, 2 runs (97 atoms): 2,444 to 2,870 s each on 16 vCPUs (AMD EPYC).", "single points in HSE06, in our DFT code (97 atoms): 37 s on one H200."]}